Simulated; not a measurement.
{"formula": "Ca3CuGa3Sn2", "space_group": "P-62m", "property": "orbital make-up of the electronic states", "method": {"name": "r²SCAN, with Löwdin's projections of the states", "program": "our DFT code", "known_error": "In our tests on 61 crystals, our DFT code and VASP agreed within 0.05 eV on a centre and 1 point on a share nine times in ten, but another choice of orbitals often changes a share by 10 to 60% of itself, and typically moves a centre by 0.1 eV, or by 0.3 for an early metal's d and 0.7 for a metal's p."}, "notes": ["Our DFT code projects the states on free atoms' orbitals, made orthogonal by Löwdin's method, and our own script averages over energy, so counts and shares are approximate.", "A shell's centre is the mean energy of the middle 80% of its filled states, over all its element's atoms, and its marks are the means around their 10% and 90% points. Its count includes its share of the bonds, so a formally empty shell has one too.", "Energies are from the Fermi level, and states are counted down to −12 eV, or −17 for Ga 4s, Ga 4p, Sn 5s and Sn 5p. A shell may have gaps between its marks, so its centre is a mean and needn't be a level. Weight in a distant band can pull a mark far out, and the centre too.", "Densities of states are of both spins, and are converged to about 5%, except beside narrow peaks and in dips. Those at the Fermi level are averaged over about 0.1 eV, so beside a steep edge they take in its tail.", "The rest of the states lies in shells that aren't named, such as most elements' outer s, or in no orbital, as between the atoms. Most metals' empty p shells aren't projected on, so their neighbours' counts and shares take in part of that weight.", "The empty d shell of Ca is projected on for the shares, and not for the counts.", "The d shell of Ca is wide enough to take in part of the neighbours' states, so its weight at the Fermi level can be too high.", "These states are calculated without spin–orbit coupling, which would split Sn 5p."], "structure": {"cell": {"a": 7.276, "c": 4.44}, "sites": [["Ca", "3f", 0.4007, 0, 0], ["Cu", "1a", 0, 0, 0], ["Ga", "3g", 0.7766, 0, 0.5], ["Sn", "2d", "1/3", "2/3", 0.5]], "relaxed_in": "r²SCAN", "starting_structure": "a guess, made by putting other elements into a known structure and scaling its cell"}, "values": {"filled_shells": {"Cu 3d": {"electrons_per_atom": 9.7, "centre_eV": -3.15, "lower_mark_eV": -3.5, "upper_mark_eV": -2.7}, "Ga 4s": {"electrons_per_atom": 1.3, "centre_eV": -6.08, "lower_mark_eV": -9.1, "upper_mark_eV": -1.6}, "Ga 4p": {"electrons_per_atom": 2.5, "centre_eV": -2.9, "lower_mark_eV": -7.4, "upper_mark_eV": -0.6}, "Sn 5s": {"electrons_per_atom": 1.5, "centre_eV": -7.29, "lower_mark_eV": -9.1, "upper_mark_eV": -3.4}, "Sn 5p": {"electrons_per_atom": 3.4, "centre_eV": -2.08, "lower_mark_eV": -5.4, "upper_mark_eV": -0.6}}, "states_at_the_fermi_level_per_eV_per_atom": 0.23, "mean_states_per_eV_per_atom_in_ranges_from_the_fermi_level": {"−1.5 to 0 eV": 0.48, "−0.3 to 0 eV": 0.26, "0 to 0.3 eV": 0.24, "0 to 1.5 eV": 0.33}, "shares_at_the_fermi_level_percent": {"Ga 4p": 29, "Ca 3d": 26, "Sn 5p": 24, "Ga 4s": 9, "Cu 3d": 3, "Sn 5s": 2, "the rest": 7}, "states_at_the_fermi_level_per_eV_per_atom_of_its_element": {"Ca 3d": 0.18, "Cu 3d": 0.068, "Ga 4s": 0.066, "Ga 4p": 0.2, "Sn 5s": 0.02, "Sn 5p": 0.25}}, "ground_state": {"method": "r²SCAN", "program": "our DFT code", "energy_above_hull_meV_per_atom": 94, "magnetic_order": "none"}, "notes_on_the_results": {"notes": ["Within 1.5 eV of the Fermi level the density of states, per eV and atom and averaged over about 0.1 eV, is highest (0.69) at −0.85 eV. Within 1.5 eV of the Fermi level it is lowest (0.22) at +0.05 eV."]}, "run_times": {"this_property": ["Our DFT code, r²SCAN single point with density of states, 2 runs (9 atoms, 288 k-points, 1,815-point k-mesh for the density of states): 27 to 28 s each on 16 vCPUs (AMD EPYC).", "Of these, the runs added for the analysis of the shells (methods run: r²SCAN) used 7.5 vCPU-minutes.", "Of these, the runs added for the analysis of the Fermi level (methods run: r²SCAN) used 7.2 vCPU-minutes.", "A calculation may also rest on runs that weren't added for it."]}}